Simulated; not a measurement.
{"property": "local vibrational modes of a defect", "host": "4H-SiC", "formula": "SiC", "defect": "C on a site of Si paired with Sc on a site of Si", "symbol": "C_Si–Sc_Si", "charge": "0", "space_group_of_the_host": "P6_3mc", "series": ["Local modes of C on a site of Si paired with another defect, in 4H-SiC", "Local modes of C_Si–Sc_Si in 4H-SiC, by charge", "Local modes of C_Si–Sc_Si(0) across hosts"], "method": "Every value is calculated by DFT, and not measured, in the plane-wave PAW program VASP 6.6.1, and is in the meta-GGA r²SCAN unless it's under another method's name. The cell has 96 sites, on the lattice of r²SCAN in our DFT code, with one mean-value k-point, a cutoff of 500 eV and the PAW files C_GW_new, Sc_sv_GW and Si. Each run began with a rough one in PBEsol. The form and spin that it starts from were the lowest at this charge in HSE06, in a search of many sites, shapes and spins in our DFT code, on an earlier build, in which this charge is stable for some Fermi levels. That leaves out states whose carrier spreads into the host's bands. Such a search misses a lower form in about 4% of cases. r²SCAN relaxed that start, and moved the light atom (C#1) by ±0.02 Å along three axes. The other force constants began as the perfect supercell's in r²SCAN, with guessed springs for new bonds. Those that a local mode needs were then calculated, by further moves along it, until at least 95% of it lay along calculated moves. That analysis is by our own code. To compare methods, the screened hybrid HSE06 and the GGAs PBEsol and RPBE were each set to relax the defect in that cell, and to move it there along the highest of those modes, up to three (only the highest of a degenerate set), allowing for a small change in their shape. As a check, r²SCAN did the same in a larger cell, of 160 sites. All keep that one lattice. Each method's own would change its values. There is no dispersion term, spin–orbit coupling, temperature or zero-point expansion of the lattice.", "lab_check": "For modes of heavier atoms, r²SCAN passed a check against 45 measured lines in semiconductors, with none in an oxide. It found no mode for one. Its harmonic values of the rest were 2.0% off on average and 9% at worst, and its changes between defects in one host were 8% off, with the right sign in 269 of the 270 that were over 3%. HSE06 was about 2% off, and PBEsol and RPBE 3 to 4% too low. Over both H and heavier atoms, 45 isotope shifts were 4.6% off. Most of the measured lines were read in abstracts, reviews and tables, and no mode in a gap of the host's bands was among them.", "known_error": "In 95 defects in oxides, nitrides and other crystals with wide gaps, a cell of about twice this size changed local modes by 0.5% on average and 2.6% at most, but for one that relaxed otherwise. A 2×2×2 k-mesh changed those of about 120 defects by 0.2% on average and 3% at most. Harder PAW files at 950 eV changed 115 defects' modes by 0.5% on average and 7% at most. Moving every atom changed three defects' by at most 0.2%. A mode near a band's edge can count as local in one cell and not in another, and one can be missed if it's weakly localised, above all in a gap, or if it lies mostly on a displaced neighbour. Under 1,000 cm⁻¹ HSE06's values, which come from its forces, are now and then rough. ", "definitions": "A local mode here lies outside the perfect crystal's phonon bands (over 1% above their top, or in a gap and 2.5% clear of them), and has at least 30% of its kinetic energy on the light atoms and their neighbours. The defect's other atoms may have modes of their own, which are given apart, and only where they were calculated and lie over 2% above the bands. The point group is that of the atoms within about 3 Å of the defect, to 0.05 Å. Modes that it makes degenerate are given as one, at their mean, since the cell's shape and its k-points can split them, and can lower the point group too. Wavenumbers are harmonic unless they're called anharmonic, and are for each element's commonest isotope. Whether a mode shows in infrared absorption or Raman scattering isn't calculated. A light atom's force constants and own wavenumbers are with every other atom held, along its three principal axes, and aren't lines of a spectrum. Its quartiles are those of the wavenumbers among which its kinetic energy along that axis is shared once all atoms move. Inside the host's bands these are rough, since they rest mostly on the perfect crystal's force constants, and are no sharp lines. A small v is a vacancy.", "structure_in_r²SCAN": {"shape": "One C lies 0.59 Å from a 4-fold site of Si, with 3 C at 1.42 to 1.56 Å. One Sc lies on a 4-fold site of Si, with 4 C at 2.10 to 2.21 Å. Those two atoms are 3.12 Å apart.", "point_group": "Cs", "atoms_Å": {"C#1": "0.000 0.000 0.000", "C#2": "-0.120 -0.068 1.411", "C#3": "-0.417 1.327 -0.697", "C#4": "0.941 -1.025 -0.698", "Sc#5": "-1.907 -1.107 2.202", "C#6": "-2.033 -1.184 4.378", "C#7": "-2.251 -1.303 -0.789"}, "largest_force_left_eV/Å": 0.01}, "electrons_in_r²SCAN": {"net_spin_μB": 1, "moments_in_the_atoms'_spheres_μB": {"C#7": 0.4}, "least_gap_within_one_spin_at_the_k_point_eV": 1.47, "energies_of_other_net_spins_above_it_unrelaxed_eV": {"3 μB": 2.46}}, "top_of_the_host's_phonon_bands_in_r²SCAN": "956 cm⁻¹, from the force constants of a perfect cell of 160 sites. Those lack the long-range field of the longest longitudinal optical waves, which may lie higher, or in a gap. Without that field a gap among the optical bands can also close, and a mode in it then isn't listed.", "local_modes": [{"r²SCAN_wavenumber_cm⁻¹": 1254, "degeneracy": 1, "lies": "31% above the host's phonon bands", "motion": "It mainly stretches C#2–C#1.", "shares_of_its_kinetic_energy": {"C#1": 0.53, "C#2": 0.43}, "moves_for_a_longest_of_1": {"C#1": "0.11 0.07 -0.99", "C#2": "-0.05 -0.03 0.90", "C#3": "-0.01 0.02 0.13", "C#4": "0.02 -0.02 0.13"}, "changes_of_bonds_with_those_moves": {"C#1–C#2": 1.9, "C#1–C#3": -0.51, "C#1–C#4": -0.5}, "direction_of_C#1's_move": "7° from the c axis", "isotopes_in_r²SCAN": [{"change": "¹³C in place of ¹²C at C#1", "wavenumber_cm⁻¹": 1228, "shift_cm⁻¹": -25.5}, {"change": "¹³C in place of ¹²C at C#2", "wavenumber_cm⁻¹": 1233, "shift_cm⁻¹": -20.7}], "by_method_cm⁻¹": {"r²SCAN": 1254, "HSE06": 1294, "PBEsol": 1240, "RPBE": 1239, "r²SCAN in the larger cell": 1256}, "methods'_range_as_%_of_their_mean": 4.4}, {"r²SCAN_wavenumber_cm⁻¹": 979, "degeneracy": 1, "lies": "2% above the host's phonon bands, but so near them that the longest longitudinal optical waves, which the cell lacks, may reach it", "shares_of_its_kinetic_energy": {"C#1": 0.47, "C#3": 0.12, "C#4": 0.11, "C#2": 0.11}, "moves_for_a_longest_of_1": {"C#1": "0.50 -0.86 0.00", "C#2": "-0.24 0.42 0.00", "C#3": "-0.29 0.39 -0.09", "C#4": "-0.19 0.44 0.09", "C#7": "-0.05 0.07 0.00"}, "changes_of_bonds_with_those_moves": {"C#1–C#3": 1.32, "C#1–C#4": -1.31}, "direction_of_C#1's_move": "90° from the c axis", "isotopes_in_r²SCAN": [{"change": "¹³C in place of ¹²C at C#1", "no_value": "It then mixes with other modes, or no longer counts as local."}], "by_method_cm⁻¹": {"r²SCAN": 979, "HSE06": 1013, "PBEsol": 990, "RPBE": 982, "r²SCAN in the larger cell": 979}, "methods'_range_as_%_of_their_mean": 3.5}, {"r²SCAN_wavenumber_cm⁻¹": 677, "degeneracy": 1, "lies": "in the gap between the host's phonon bands, from 627 to 740 cm⁻¹", "motion": "It's mostly a motion of other atoms, with under a tenth of its kinetic energy on C#1.", "shares_of_its_kinetic_energy": {"C#3": 0.25, "C#4": 0.24, "C#6": 0.18}, "moves_for_a_longest_of_1": {"C#1": "0.08 -0.19 0.00", "C#3": "0.88 0.48 -0.03", "C#4": "-0.81 -0.54 0.08", "Sc#5": "0.05 -0.02 0.09", "C#6": "0.00 0.00 -0.86"}, "changes_of_bonds_with_those_moves": {"C#1–C#3": 0.37, "C#1–C#4": -0.34}, "by_method_cm⁻¹": {"r²SCAN": 677, "HSE06": 682, "PBEsol": 665, "RPBE": 671, "r²SCAN in the larger cell": 682}, "methods'_range_as_%_of_their_mean": 2.6}, {"r²SCAN_wavenumber_cm⁻¹": 659, "degeneracy": 1, "lies": "in the gap between the host's phonon bands, from 627 to 740 cm⁻¹", "motion": "It's mostly a motion of other atoms, with under a tenth of its kinetic energy on C#1.", "shares_of_its_kinetic_energy": {"C#2": 0.48, "C#4": 0.09, "C#1": 0.08, "C#3": 0.07, "Sc#5": 0.03}, "moves_for_a_longest_of_1": {"C#1": "-0.34 -0.20 -0.12", "C#2": "0.87 0.49 0.02", "C#3": "-0.34 -0.13 -0.11", "C#4": "-0.34 -0.25 -0.11", "Sc#5": "-0.11 -0.06 0.03", "C#7": "-0.07 -0.04 -0.02"}, "isotopes_in_r²SCAN": [{"change": "¹³C in place of ¹²C at C#1", "wavenumber_cm⁻¹": 657, "shift_cm⁻¹": -2.0}, {"change": "¹³C in place of ¹²C at C#2", "wavenumber_cm⁻¹": 647, "shift_cm⁻¹": -11.8}]}], "light_atoms_in_r²SCAN": [{"atom": "C#1", "neighbours_Å": {"C#2": 1.418, "C#3": 1.555, "C#4": 1.556}, "principal_axes": [{"axis": "-0.11 -0.07 0.99", "force_constant_eV/Å²": 44.0, "own_wavenumber_cm⁻¹": 999, "quartiles_cm⁻¹": [570, 1250, 1250]}, {"axis": "-0.50 0.87 0.00", "force_constant_eV/Å²": 28.7, "own_wavenumber_cm⁻¹": 807, "quartiles_cm⁻¹": [590, 900, 980]}, {"axis": "0.86 0.50 0.13", "force_constant_eV/Å²": 16.6, "own_wavenumber_cm⁻¹": 614, "quartiles_cm⁻¹": [530, 580, 720]}]}], "bonds_by_method_Å": {"C#1–C#2": {"r²SCAN": 1.418, "HSE06": 1.412, "PBEsol": 1.424, "RPBE": 1.425, "r²SCAN in the larger cell": 1.417}}, "host_crystal": {"primitive_cell_Å": ["3.0779 0.0000 0.0000", "-1.5390 2.6655 0.0000", "0.0000 0.0000 10.0772"], "supercell_matrices": {"96 sites": [[4, 2, 0], [-2, 2, 0], [1, 2, 1]]}}, "run_times": ["r²SCAN relaxation, force constants and local modes, in VASP, in the small cell (96 atoms): 10,426 s on 16 vCPUs (Intel Xeon).", "HSE06 relaxation and displacements, in VASP, in the small cell (96 atoms): 2,436 s on 32 vCPUs (Intel Xeon).", "PBEsol relaxation and displacements, in VASP, in the small cell (96 atoms): 620 s on 16 vCPUs (AMD EPYC).", "RPBE relaxation and displacements, in VASP, in the small cell (96 atoms): 936 s on 16 vCPUs (AMD EPYC).", "r²SCAN relaxation and displacements, in VASP, in the main cell (160 atoms): 2,924 s on 16 vCPUs (Intel Xeon).", "r²SCAN single point at another spin, in VASP, in the small cell (96 atoms): 189 s on 16 vCPUs (AMD EPYC)."]}